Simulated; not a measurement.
{"series": "Reactions with N2O in the gas: oxidation, by its N–O", "what_changes": "the precursor, which may be a fragment of one or the product of its earlier exchanges, and may never have been made", "about": "These values are gathered from the members' own records, and the series may have further members that aren't given here. A pair of members is compared in the methods that have both. The methods disagree on it if two put it in opposite orders, each by more than any stated margin, and it's otherwise too close to tell if one is within that margin. Signs are counted likewise. A percentage is null where the mean size is within the margin. Agreement between methods doesn't show that they're right.", "quantities": [{"quantity": "the reaction's enthalpy at 298 K, in kJ/mol", "methods_and_checks": ["Single points in def2-TZVPD in PySCF, on ωB97X-D3(BJ) structures (or in a few cases ωB97X-V's) that the learned potential OrbMol-v2 proposed, with harmonic thermal terms. Each is one reaction of free molecules in the gas, which was listed by rule, and the pair may react faster in another way. Against measurements on small molecules, ωB97M-V missed three of our five marks. Its reaction enthalpies are off by 7 kJ/mol on average (8%) in 27 cases with no transition metal, which passed, and by 20 (24%) in 14 with one, which missed. Its 16 rates of abstraction are off threefold on average, which passed. Its 12 other rates are off twentyfold, and their changes between like cases by 106%, which missed. The worst are its only two of transition metals: Ti(NMe2)4 with NH3 is ten million times too slow, for no known reason, and Fe(CO)4 with H2, which changes spin, 20,000 times too fast. Its 20 activation energies are off by 7 kJ/mol (42%), which missed. In that order CCSD(T), which lacks that Ti case, is off by 6%, 16%, elevenfold, eightfold and 21%. Four more cases have no calculated rate. Nearly all the rates are of silanes and germanes, and none is of Mo, W, Ru, Rh or Ir, nor of an exchange between centres, a silylation, an addition to an oxo or a transfer of O."], "members": [{"member": "Co(CH2CHCH2)(CO)2 + N2O → CoO(CH2CHCH2)(CO)2 + N2 (CoO(CH2CHCH2)(CO)2 as a triplet)", "note": "Its own record has doubts.", "ωB97M-V": -72.5, "PW6B95-D3(BJ)": -46.9, "PBE0-D3(BJ)": -29.6, "r²SCAN-D4": -42.4}, {"member": "Co(CO)2(NO) + N2O → CoO(CO)2(NO) + N2 (CoO(CO)2(NO) as a triplet)", "note": "Its own record has doubts.", "ωB97M-V": -100.0, "PW6B95-D3(BJ)": -81.8, "PBE0-D3(BJ)": -63.0, "r²SCAN-D4": -77.3}, {"member": "Co(CO)3 + N2O → CoO(CO)3 + N2 (CoO(CO)3 as a quartet)", "note": "Its own record has doubts.", "ωB97M-V": -110.6, "PW6B95-D3(BJ)": -85.2, "PBE0-D3(BJ)": -64.1, "r²SCAN-D4": -83.8}, {"member": "CoCl2 + N2O → CoOCl2 + N2 (CoCl2 as a quartet) (CoOCl2 as a quartet)", "note": "Its own record has doubts.", "ωB97M-V": 50.7, "PW6B95-D3(BJ)": 44.4, "PBE0-D3(BJ)": 52.2, "r²SCAN-D4": -48.2}, {"member": "CoCp(CO) + N2O → CoOCp(CO) + N2 (Cp is cyclopentadienyl, C5H5) (CoCp(CO) as a triplet) (CoOCp(CO) as a triplet)", "note": "Its own record has doubts.", "ωB97M-V": -123.7, "PW6B95-D3(BJ)": -106.7, "PBE0-D3(BJ)": -91.3, "r²SCAN-D4": -139.6}, {"member": "CoH(PF3)3 + N2O → CoH(O)(PF3)3 + N2 (CoH(O)(PF3)3 as a triplet)", "note": "Its own record has doubts.", "ωB97M-V": -126.3, "PW6B95-D3(BJ)": -109.0, "PBE0-D3(BJ)": -99.7, "r²SCAN-D4": -119.7}, {"member": "Cu(acac) + N2O → CuO(acac) + N2 (acac is acetylacetonate, C5H7O2) (CuO(acac) as a triplet)", "note": "Its own record has doubts.", "ωB97M-V": -59.0, "PW6B95-D3(BJ)": -45.6, "PBE0-D3(BJ)": -38.4, "r²SCAN-D4": -79.2}, {"member": "Cu(hfac) + N2O → CuO(hfac) + N2 (hfac is hexafluoroacetylacetonate, C5HO2F6) (CuO(hfac) as a triplet)", "note": "Its own record has doubts.", "ωB97M-V": -36.2, "PW6B95-D3(BJ)": -22.3, "PBE0-D3(BJ)": -15.3, "r²SCAN-D4": -58.5}, {"member": "CuCl + N2O → CuOCl + N2 (CuOCl as a triplet)", "note": "Its own record has doubts.", "ωB97M-V": -24.7, "PW6B95-D3(BJ)": -16.0, "PBE0-D3(BJ)": -8.6, "r²SCAN-D4": -68.4}, {"member": "CuCp + N2O → CuOCp + N2 (Cp is cyclopentadienyl, C5H5) (CuOCp as a triplet)", "note": "Its own record has doubts.", "ωB97M-V": -78.1, "PW6B95-D3(BJ)": -76.8, "PBE0-D3(BJ)": -69.2, "r²SCAN-D4": -132.0}, {"member": "CuI + N2O → CuOI + N2 (CuOI as a triplet)", "note": "Its own record has doubts.", "ωB97M-V": -5.3, "PW6B95-D3(BJ)": -0.2, "PBE0-D3(BJ)": 7.9, "r²SCAN-D4": -53.6}, {"member": "Ir(C2H4)(acac) + N2O → IrO(C2H4)(acac) + N2 (acac is acetylacetonate, C5H7O2) (IrO(C2H4)(acac) as a triplet)", "note": "Its own record has doubts.", "ωB97M-V": -272.0, "PW6B95-D3(BJ)": -255.5, "PBE0-D3(BJ)": -246.0, "r²SCAN-D4": -270.2}, {"member": "Ir(C2H4)Cp + N2O → IrO(C2H4)Cp + N2 (Cp is cyclopentadienyl, C5H5)", "note": "Its own record has doubts.", "ωB97M-V": -210.9, "PW6B95-D3(BJ)": -190.8, "PBE0-D3(BJ)": -173.7, "r²SCAN-D4": -192.3}, {"member": "Ir(CH2CHCH2)(CO)2 + N2O → IrO(CH2CHCH2)(CO)2 + N2", "note": "Its own record has doubts.", "ωB97M-V": -45.3, "PW6B95-D3(BJ)": -32.2, "PBE0-D3(BJ)": -21.7, "r²SCAN-D4": -49.6}, {"member": "Ir(CH2CHCH2)(CO)3 + N2O → IrO(CH2CHCH2)(CO)3 + N2", "note": "Its own record has doubts.", "ωB97M-V": -3.3, "PW6B95-D3(BJ)": 13.5, "PBE0-D3(BJ)": 37.8, "r²SCAN-D4": 18.6}, {"member": "Ir(EtCp) + N2O → IrO(EtCp) + N2 (EtCp is ethylcyclopentadienyl, C7H9) (Ir(EtCp) as a triplet)", "note": "Its own record has doubts.", "ωB97M-V": -480.2, "PW6B95-D3(BJ)": -469.6, "PBE0-D3(BJ)": -448.7, "r²SCAN-D4": -463.4}, {"member": "Ir(EtCp)(CO) + N2O → IrO(EtCp)(CO) + N2 (EtCp is ethylcyclopentadienyl, C7H9) (Ir(EtCp)(CO) as a triplet)", "note": "Its own record has doubts.", "ωB97M-V": -247.7, "PW6B95-D3(BJ)": -231.6, "PBE0-D3(BJ)": -209.7, "r²SCAN-D4": -219.3}, {"member": "Ir(Me-amd)(CO) + N2O → IrO(Me-amd)(CO) + N2 (Me-amd is N,N'-dimethylacetamidinate, C4H9N2) (IrO(Me-amd)(CO) as a triplet)", "note": "Its own record has doubts.", "ωB97M-V": -229.8, "PW6B95-D3(BJ)": -208.8, "PBE0-D3(BJ)": -197.8, "r²SCAN-D4": -214.5}, {"member": "Ir(Me-amd)(CO)2 + N2O → IrO(Me-amd)(CO)2 + N2 (Me-amd is N,N'-dimethylacetamidinate, C4H9N2)", "note": "Its own record has doubts.", "ωB97M-V": -22.8, "PW6B95-D3(BJ)": -2.1, "PBE0-D3(BJ)": 14.0, "r²SCAN-D4": -7.0}, {"member": "Ir(MeCp) + N2O → IrO(MeCp) + N2 (MeCp is methylcyclopentadienyl, C6H7) (Ir(MeCp) as a triplet)", "note": "Its own record has doubts.", "ωB97M-V": -479.8, "PW6B95-D3(BJ)": -469.5, "PBE0-D3(BJ)": -448.5, "r²SCAN-D4": -463.3}, {"member": "Ir(acac) + N2O → IrO(acac) + N2 (acac is acetylacetonate, C5H7O2) (IrO(acac) as a triplet)", "note": "Its own record has doubts.", "ωB97M-V": -336.9, "PW6B95-D3(BJ)": -314.1, "PBE0-D3(BJ)": -304.1, "r²SCAN-D4": -322.3}, {"member": "Ir(acac)(CO) + N2O → IrO(acac)(CO) + N2 (acac is acetylacetonate, C5H7O2) (IrO(acac)(CO) as a triplet)", "note": "Its own record has doubts.", "ωB97M-V": -235.7, "PW6B95-D3(BJ)": -214.8, "PBE0-D3(BJ)": -203.0, "r²SCAN-D4": -218.0}, {"member": "Ir(acac)(CO)2 + N2O → IrO(acac)(CO)2 + N2 (acac is acetylacetonate, C5H7O2)", "note": "Its own record has doubts.", "ωB97M-V": 15.5, "PW6B95-D3(BJ)": 39.9, "PBE0-D3(BJ)": 57.0, "r²SCAN-D4": 35.6}, {"member": "Ir(acac)(cod) + N2O → IrO(acac)(cod) + N2 (acac is acetylacetonate, C5H7O2) (cod is 1,5-cyclooctadiene, C8H12) (IrO(acac)(cod) as a triplet)", "note": "Its own record has doubts.", "ωB97M-V": -37.3, "PBE0-D3(BJ)": -0.5, "r²SCAN-D4": -22.3}, {"member": "Ir(hfac)(CO) + N2O → IrO(hfac)(CO) + N2 (hfac is hexafluoroacetylacetonate, C5HO2F6) (IrO(hfac)(CO) as a triplet)", "note": "Its own record has doubts.", "ωB97M-V": -231.4, "PW6B95-D3(BJ)": -209.8, "PBE0-D3(BJ)": -198.1, "r²SCAN-D4": -212.8}, {"member": "Ir(hfac)(CO)2 + N2O → IrO(hfac)(CO)2 + N2 (hfac is hexafluoroacetylacetonate, C5HO2F6)", "note": "Its own record has doubts.", "ωB97M-V": 18.2, "PW6B95-D3(BJ)": 44.1, "PBE0-D3(BJ)": 61.4, "r²SCAN-D4": 40.6}, {"member": "IrCl(CO)2 + N2O → IrOCl(CO)2 + N2 (IrOCl(CO)2 as a triplet)", "note": "Its own record has doubts.", "ωB97M-V": -91.2, "PW6B95-D3(BJ)": -60.4, "PBE0-D3(BJ)": -38.0, "r²SCAN-D4": -42.9}, {"member": "IrCl(CO)3 + N2O → IrOCl(CO)3 + N2", "note": "Its own record has doubts.", "ωB97M-V": 2.8, "PW6B95-D3(BJ)": 22.0, "PBE0-D3(BJ)": 34.5, "r²SCAN-D4": 9.9}, {"member": "IrCl3 + N2O → IrOCl3 + N2 (IrCl3 as a triplet)", "note": "Its own record has doubts.", "ωB97M-V": -197.1, "PW6B95-D3(BJ)": -179.0, "PBE0-D3(BJ)": -164.4, "r²SCAN-D4": -182.8}, {"member": "IrCp + N2O → IrOCp + N2 (Cp is cyclopentadienyl, C5H5) (IrCp as a triplet)", "note": "Its own record has doubts.", "ωB97M-V": -475.3, "PW6B95-D3(BJ)": -466.4, "PBE0-D3(BJ)": -446.0, "r²SCAN-D4": -463.1}, {"member": "IrCp(CO) + N2O → IrOCp(CO) + N2 (Cp is cyclopentadienyl, C5H5) (IrCp(CO) as a triplet)", "note": "Its own record has doubts.", "ωB97M-V": -239.8, "PW6B95-D3(BJ)": -224.2, "PBE0-D3(BJ)": -202.4, "r²SCAN-D4": -212.6}, {"member": "IrH(CO)3 + N2O → IrH(O)(CO)3 + N2", "note": "Its own record has doubts.", "ωB97M-V": -75.0, "PW6B95-D3(BJ)": -47.7, "PBE0-D3(BJ)": -32.7, "r²SCAN-D4": -48.5}, {"member": "Mo(C6H6)(CO)2 + N2O → MoO(C6H6)(CO)2 + N2 (C6H6 is benzene, C6H6)", "note": "Its own record has doubts.", "ωB97M-V": -265.7, "PW6B95-D3(BJ)": -224.9, "PBE0-D3(BJ)": -217.6, "r²SCAN-D4": -236.8}, {"member": "Mo(CH2CHCH2)Cp(CO) + N2O → MoO(CH2CHCH2)Cp(CO) + N2 (Cp is cyclopentadienyl, C5H5)", "note": "Its own record has doubts.", "ωB97M-V": -319.5, "PW6B95-D3(BJ)": -289.3, "PBE0-D3(BJ)": -273.4, "r²SCAN-D4": -294.7}, {"member": "Mo(CH2CHCHCH2)2 + N2O → MoO(CH2CHCHCH2)2 + N2 (Mo(CH2CHCHCH2)2 as a triplet)", "note": "Its own record has doubts.", "ωB97M-V": -419.4, "PW6B95-D3(BJ)": -390.7, "PBE0-D3(BJ)": -371.4, "r²SCAN-D4": -389.0}, {"member": "Mo(CO)5 + N2O → MoO(CO)5 + N2 (MoO(CO)5 as a triplet)", "note": "Its own record has doubts.", "ωB97M-V": -142.9, "PW6B95-D3(BJ)": -111.2, "PBE0-D3(BJ)": -87.8, "r²SCAN-D4": -99.7}, {"member": "Mo(EtCp)2 + N2O → MoO(EtCp)2 + N2 (EtCp is ethylcyclopentadienyl, C7H9) (Mo(EtCp)2 as a triplet)", "note": "Its own record has doubts.", "ωB97M-V": -360.6, "PW6B95-D3(BJ)": -344.3, "PBE0-D3(BJ)": -308.6, "r²SCAN-D4": -333.5}, {"member": "MoBr4 + N2O → MoOBr4 + N2 (MoBr4 as a triplet)", "note": "Its own record has doubts.", "ωB97M-V": -242.8, "PW6B95-D3(BJ)": -238.1, "PBE0-D3(BJ)": -220.9, "r²SCAN-D4": -254.3}, {"member": "MoCl4 + N2O → MoOCl4 + N2 (MoCl4 as a triplet)", "note": "Its own record has doubts.", "ωB97M-V": -254.8, "PW6B95-D3(BJ)": -247.9, "PBE0-D3(BJ)": -231.5, "r²SCAN-D4": -269.4}, {"member": "MoCp(CO)(NO) + N2O → MoOCp(CO)(NO) + N2 (Cp is cyclopentadienyl, C5H5)", "note": "Its own record has doubts.", "ωB97M-V": -296.9, "PW6B95-D3(BJ)": -266.3, "PBE0-D3(BJ)": -248.5, "r²SCAN-D4": -267.9}, {"member": "MoCp2 + N2O → MoOCp2 + N2 (Cp is cyclopentadienyl, C5H5) (MoCp2 as a triplet)", "note": "Its own record has doubts.", "ωB97M-V": -352.6, "PW6B95-D3(BJ)": -336.5, "PBE0-D3(BJ)": -303.3, "r²SCAN-D4": -328.4}, {"member": "MoHCp(CO)2 + N2O → MoH(O)Cp(CO)2 + N2 (Cp is cyclopentadienyl, C5H5)", "note": "Its own record has doubts.", "ωB97M-V": -311.0, "PW6B95-D3(BJ)": -277.4, "PBE0-D3(BJ)": -249.2, "r²SCAN-D4": -264.3}, {"member": "MoI4 + N2O → MoOI4 + N2 (MoI4 as a triplet)", "note": "Its own record has doubts.", "ωB97M-V": -234.8, "PW6B95-D3(BJ)": -229.6, "PBE0-D3(BJ)": -211.1, "r²SCAN-D4": -235.9}, {"member": "NbCp(CO)3 + N2O → NbOCp(CO)3 + N2 (Cp is cyclopentadienyl, C5H5)", "note": "Its own record has doubts.", "ωB97M-V": -381.3, "PW6B95-D3(BJ)": -336.8, "PBE0-D3(BJ)": -305.4, "r²SCAN-D4": -311.0}, {"member": "NbHCp2 + N2O → NbH(O)Cp2 + N2 (Cp is cyclopentadienyl, C5H5) (NbHCp2 as a triplet)", "note": "Its own record has doubts.", "ωB97M-V": -416.6, "PW6B95-D3(BJ)": -401.0, "PBE0-D3(BJ)": -370.6, "r²SCAN-D4": -391.6}, {"member": "Ni(CO)3 + N2O → NiO(CO)3 + N2 (NiO(CO)3 as a triplet)", "note": "Its own record has doubts.", "ωB97M-V": -21.2, "PW6B95-D3(BJ)": 0.9, "PBE0-D3(BJ)": 18.1, "r²SCAN-D4": 5.7}, {"member": "NiCl2 + N2O → NiOCl2 + N2 (NiCl2 as a triplet) (NiOCl2 as a quintet)", "note": "Its own record has doubts.", "ωB97M-V": 85.1, "PW6B95-D3(BJ)": 88.4, "PBE0-D3(BJ)": 96.0, "r²SCAN-D4": 24.3}, {"member": "Pt(CH2CHCH2)2 + N2O → PtO(CH2CHCH2)2 + N2", "note": "Its own record has doubts.", "ωB97M-V": 15.2, "PW6B95-D3(BJ)": 19.6, "PBE0-D3(BJ)": 34.7, "r²SCAN-D4": 0.9}, {"member": "Pt(CH3)2 + N2O → PtO(CH3)2 + N2", "note": "Its own record has doubts.", "ωB97M-V": -87.5, "PW6B95-D3(BJ)": -66.0, "PBE0-D3(BJ)": -54.2, "r²SCAN-D4": -79.3}, {"member": "Pt(CH3)2(CO) + N2O → PtO(CH3)2(CO) + N2", "note": "Its own record has doubts.", "ωB97M-V": -50.3, "PW6B95-D3(BJ)": -39.4, "PBE0-D3(BJ)": -28.3, "r²SCAN-D4": -58.0}, {"member": "Pt(CH3)2(CO)2 + N2O → PtO(CH3)2(CO)2 + N2", "note": "Its own record has doubts.", "ωB97M-V": 64.8, "PW6B95-D3(BJ)": 74.4, "PBE0-D3(BJ)": 93.2, "r²SCAN-D4": 65.3}, {"member": "Pt(CH3)2(cod) + N2O → PtO(CH3)2(cod) + N2 (cod is 1,5-cyclooctadiene, C8H12)", "note": "Its own record has doubts.", "ωB97M-V": 50.3, "PW6B95-D3(BJ)": 63.8, "PBE0-D3(BJ)": 82.2, "r²SCAN-D4": 58.0}, {"member": "Pt(acac)2 + N2O → PtO(acac)2 + N2 (acac is acetylacetonate, C5H7O2)", "note": "Its own record has doubts.", "ωB97M-V": 75.8, "PW6B95-D3(BJ)": 91.3, "PBE0-D3(BJ)": 103.9, "r²SCAN-D4": 70.1}, {"member": "PtCl2(CO) + N2O → PtOCl2(CO) + N2 (PtOCl2(CO) as a triplet)", "note": "Its own record has doubts.", "ωB97M-V": -32.5, "PW6B95-D3(BJ)": -21.7, "PBE0-D3(BJ)": -8.1, "r²SCAN-D4": -31.8}, {"member": "PtCl2(CO)2 + N2O → PtOCl2(CO)2 + N2 (PtOCl2(CO)2 as a triplet)", "note": "Its own record has doubts.", "ωB97M-V": 149.2, "PW6B95-D3(BJ)": 166.7, "PBE0-D3(BJ)": 179.7, "r²SCAN-D4": 165.3}, {"member": "Rh(C2H4)(acac) + N2O → RhO(C2H4)(acac) + N2 (acac is acetylacetonate, C5H7O2) (RhO(C2H4)(acac) as a triplet)", "note": "Its own record has doubts.", "ωB97M-V": -178.2, "PW6B95-D3(BJ)": -165.1, "PBE0-D3(BJ)": -156.4, "r²SCAN-D4": -193.2}, {"member": "Rh(C2H4)2(acac) + N2O → RhO(C2H4)2(acac) + N2 (acac is acetylacetonate, C5H7O2) (RhO(C2H4)2(acac) as a triplet)", "note": "Its own record has doubts.", "ωB97M-V": -30.9, "PW6B95-D3(BJ)": -11.2, "PBE0-D3(BJ)": -0.9, "r²SCAN-D4": -35.5}, {"member": "Rh(C2H4)Cp + N2O → RhO(C2H4)Cp + N2 (Cp is cyclopentadienyl, C5H5) (RhO(C2H4)Cp as a triplet)", "note": "Its own record has doubts.", "ωB97M-V": -151.8, "PW6B95-D3(BJ)": -140.4, "PBE0-D3(BJ)": -128.8, "r²SCAN-D4": -160.7}, {"member": "Rh(CH2CHCH2)(CO) + N2O → RhO(CH2CHCH2)(CO) + N2", "note": "Its own record has doubts.", "ωB97M-V": -96.6, "PW6B95-D3(BJ)": -80.3, "PBE0-D3(BJ)": -70.1, "r²SCAN-D4": -111.6}, {"member": "Rh(CH2CHCH2)(CO)2 + N2O → RhO(CH2CHCH2)(CO)2 + N2", "note": "Its own record has doubts.", "ωB97M-V": 23.5, "PW6B95-D3(BJ)": 46.8, "PBE0-D3(BJ)": 69.5, "r²SCAN-D4": 48.2}, {"member": "Rh(EtCp) + N2O → RhO(EtCp) + N2 (EtCp is ethylcyclopentadienyl, C7H9) (Rh(EtCp) as a triplet)", "note": "Its own record has doubts.", "ωB97M-V": -261.1, "PW6B95-D3(BJ)": -254.6, "PBE0-D3(BJ)": -240.2, "r²SCAN-D4": -291.0}, {"member": "Rh(EtCp)(CO) + N2O → RhO(EtCp)(CO) + N2 (EtCp is ethylcyclopentadienyl, C7H9) (RhO(EtCp)(CO) as a triplet)", "note": "Its own record has doubts.", "ωB97M-V": -156.2, "PW6B95-D3(BJ)": -139.9, "PBE0-D3(BJ)": -127.6, "r²SCAN-D4": -149.7}, {"member": "Rh(Me-amd)(CO) + N2O → RhO(Me-amd)(CO) + N2 (Me-amd is N,N'-dimethylacetamidinate, C4H9N2) (RhO(Me-amd)(CO) as a triplet)", "note": "Its own record has doubts.", "ωB97M-V": -149.8, "PW6B95-D3(BJ)": -132.6, "PBE0-D3(BJ)": -122.2, "r²SCAN-D4": -148.4}, {"member": "Rh(Me-amd)(CO)2 + N2O → RhO(Me-amd)(CO)2 + N2 (Me-amd is N,N'-dimethylacetamidinate, C4H9N2)", "note": "Its own record has doubts.", "ωB97M-V": 47.4, "PW6B95-D3(BJ)": 66.1, "PBE0-D3(BJ)": 85.7, "r²SCAN-D4": 56.3}, {"member": "Rh(MeCp) + N2O → RhO(MeCp) + N2 (MeCp is methylcyclopentadienyl, C6H7) (Rh(MeCp) as a triplet)", "note": "Its own record has doubts.", "ωB97M-V": -257.5, "PW6B95-D3(BJ)": -251.2, "PBE0-D3(BJ)": -237.1, "r²SCAN-D4": -288.4}, {"member": "Rh(acac) + N2O → RhO(acac) + N2 (acac is acetylacetonate, C5H7O2) (Rh(acac) as a triplet) (RhO(acac) as a triplet)", "note": "Its own record has doubts.", "ωB97M-V": -213.3, "PW6B95-D3(BJ)": -209.0, "PBE0-D3(BJ)": -196.2, "r²SCAN-D4": -243.9}, {"member": "Rh(acac)(CO) + N2O → RhO(acac)(CO) + N2 (acac is acetylacetonate, C5H7O2) (RhO(acac)(CO) as a triplet)", "note": "Its own record has doubts.", "ωB97M-V": -149.2, "PW6B95-D3(BJ)": -130.9, "PBE0-D3(BJ)": -120.1, "r²SCAN-D4": -145.8}, {"member": "Rh(acac)(cod) + N2O → RhO(acac)(cod) + N2 (acac is acetylacetonate, C5H7O2) (cod is 1,5-cyclooctadiene, C8H12) (RhO(acac)(cod) as a triplet)", "note": "Its own record has doubts.", "ωB97M-V": -10.1, "PW6B95-D3(BJ)": 7.2, "PBE0-D3(BJ)": 23.2, "r²SCAN-D4": 0.9}, {"member": "Rh(hfac)(CO) + N2O → RhO(hfac)(CO) + N2 (hfac is hexafluoroacetylacetonate, C5HO2F6) (RhO(hfac)(CO) as a triplet)", "note": "Its own record has doubts.", "ωB97M-V": -143.6, "PW6B95-D3(BJ)": -125.5, "PBE0-D3(BJ)": -115.6, "r²SCAN-D4": -142.5}, {"member": "Rh(hfac)(CO)2 + N2O → RhO(hfac)(CO)2 + N2 (hfac is hexafluoroacetylacetonate, C5HO2F6) (RhO(hfac)(CO)2 as a triplet)", "note": "Its own record has doubts.", "ωB97M-V": 68.4, "PW6B95-D3(BJ)": 96.5, "PBE0-D3(BJ)": 118.5, "r²SCAN-D4": 107.3}, {"member": "RhCl(CO) + N2O → RhOCl(CO) + N2 (RhCl(CO) as a triplet) (RhOCl(CO) as a triplet)", "note": "Its own record has doubts.", "ωB97M-V": -122.1, "PW6B95-D3(BJ)": -116.8, "PBE0-D3(BJ)": -100.3, "r²SCAN-D4": -142.3}, {"member": "RhCl(CO)2 + N2O → RhOCl(CO)2 + N2 (RhOCl(CO)2 as a triplet)", "note": "Its own record has doubts.", "ωB97M-V": -66.6, "PW6B95-D3(BJ)": -41.1, "PBE0-D3(BJ)": -19.6, "r²SCAN-D4": -31.3}, {"member": "RhCl(PF3) + N2O → RhOCl(PF3) + N2 (RhCl(PF3) as a triplet) (RhOCl(PF3) as a triplet)", "note": "Its own record has doubts.", "ωB97M-V": -147.4, "PW6B95-D3(BJ)": -141.9, "PBE0-D3(BJ)": -127.0, "r²SCAN-D4": -170.1}, {"member": "RhCl(PF3)2 + N2O → RhOCl(PF3)2 + N2 (RhOCl(PF3)2 as a triplet)", "note": "Its own record has doubts.", "ωB97M-V": -71.0, "PW6B95-D3(BJ)": -51.5, "PBE0-D3(BJ)": -36.0, "r²SCAN-D4": -50.1}, {"member": "RhCl3 + N2O → RhOCl3 + N2", "note": "Its own record has doubts.", "ωB97M-V": -90.4, "PW6B95-D3(BJ)": -88.1, "PBE0-D3(BJ)": -83.0, "r²SCAN-D4": -135.7}, {"member": "RhCp + N2O → RhOCp + N2 (Cp is cyclopentadienyl, C5H5) (RhCp as a triplet)", "note": "Its own record has doubts.", "ωB97M-V": -248.0, "PW6B95-D3(BJ)": -242.0, "PBE0-D3(BJ)": -227.5, "r²SCAN-D4": -278.9}, {"member": "RhCp(CO) + N2O → RhOCp(CO) + N2 (Cp is cyclopentadienyl, C5H5) (RhOCp(CO) as a triplet)", "note": "Its own record has doubts.", "ωB97M-V": -155.3, "PW6B95-D3(BJ)": -139.8, "PBE0-D3(BJ)": -127.4, "r²SCAN-D4": -150.6}, {"member": "RhH(CO)3 + N2O → RhH(O)(CO)3 + N2", "note": "Its own record has doubts.", "ωB97M-V": -1.2, "PBE0-D3(BJ)": 38.8, "r²SCAN-D4": 10.7}, {"member": "Ru(C2H5)Cp(CO) + N2O → RuO(C2H5)Cp(CO) + N2 (Cp is cyclopentadienyl, C5H5) (RuO(C2H5)Cp(CO) as a triplet)", "note": "Its own record has doubts.", "ωB97M-V": -94.4, "PW6B95-D3(BJ)": -80.3, "PBE0-D3(BJ)": -66.3, "r²SCAN-D4": -94.2}, {"member": "Ru(C6H6) + N2O → RuO(C6H6) + N2 (C6H6 is benzene, C6H6) (Ru(C6H6) as a triplet)", "note": "Its own record has doubts.", "ωB97M-V": -327.7, "PW6B95-D3(BJ)": -310.1, "PBE0-D3(BJ)": -289.8, "r²SCAN-D4": -325.7}, {"member": "Ru(CH2CHCH2)2 + N2O → RuO(CH2CHCH2)2 + N2", "note": "Its own record has doubts.", "ωB97M-V": -215.1, "PW6B95-D3(BJ)": -197.9, "PBE0-D3(BJ)": -185.9, "r²SCAN-D4": -217.5}, {"member": "Ru(CH2CHCHCH2)(CO)2 + N2O → RuO(CH2CHCHCH2)(CO)2 + N2", "note": "Its own record has doubts.", "ωB97M-V": -97.8, "PW6B95-D3(BJ)": -84.2, "PBE0-D3(BJ)": -73.7, "r²SCAN-D4": -101.5}, {"member": "Ru(CH3)Cp(CO) + N2O → RuO(CH3)Cp(CO) + N2 (Cp is cyclopentadienyl, C5H5) (RuO(CH3)Cp(CO) as a triplet)", "note": "Its own record has doubts.", "ωB97M-V": -151.0, "PW6B95-D3(BJ)": -137.1, "PBE0-D3(BJ)": -126.5, "r²SCAN-D4": -151.8}, {"member": "Ru(CO)3 + N2O → RuO(CO)3 + N2", "note": "Its own record has doubts.", "ωB97M-V": -256.4, "PW6B95-D3(BJ)": -233.7, "PBE0-D3(BJ)": -224.4, "r²SCAN-D4": -254.6}, {"member": "Ru(CO)4 + N2O → RuO(CO)4 + N2", "note": "Its own record has doubts.", "ωB97M-V": -129.1, "PW6B95-D3(BJ)": -95.2, "PBE0-D3(BJ)": -76.9, "r²SCAN-D4": -94.1}, {"member": "Ru(Me-amd)2(CO) + N2O → RuO(Me-amd)2(CO) + N2 (Me-amd is N,N'-dimethylacetamidinate, C4H9N2) (RuO(Me-amd)2(CO) as a triplet)", "note": "Its own record has doubts.", "ωB97M-V": -145.0, "PW6B95-D3(BJ)": -124.2, "PBE0-D3(BJ)": -112.7, "r²SCAN-D4": -141.7}, {"member": "Ru(PhEt) + N2O → RuO(PhEt) + N2 (PhEt is ethylbenzene, C8H10) (Ru(PhEt) as a triplet)", "note": "Its own record has doubts.", "ωB97M-V": -338.8, "PW6B95-D3(BJ)": -321.8, "PBE0-D3(BJ)": -300.4, "r²SCAN-D4": -334.9}, {"member": "Ru(acac)2(CO) + N2O → RuO(acac)2(CO) + N2 (acac is acetylacetonate, C5H7O2) (RuO(acac)2(CO) as a triplet)", "note": "Its own record has doubts.", "ωB97M-V": -136.2, "PW6B95-D3(BJ)": -112.1, "PBE0-D3(BJ)": -99.5, "r²SCAN-D4": -135.6}, {"member": "Ru(chd)(CO)2 + N2O → RuO(chd)(CO)2 + N2 (chd is 1,3-cyclohexadiene, C6H8)", "note": "Its own record has doubts.", "ωB97M-V": -112.6, "PW6B95-D3(BJ)": -99.2, "PBE0-D3(BJ)": -90.2, "r²SCAN-D4": -118.9}, {"member": "Ru(cod)(CO)2 + N2O → RuO(cod)(CO)2 + N2 (cod is 1,5-cyclooctadiene, C8H12)", "note": "Its own record has doubts.", "ωB97M-V": -129.0, "PW6B95-D3(BJ)": -101.6, "PBE0-D3(BJ)": -83.7, "r²SCAN-D4": -103.3}, {"member": "Ru(cymene) + N2O → RuO(cymene) + N2 (cymene is p-cymene, C10H14) (Ru(cymene) as a triplet)", "note": "Its own record has doubts.", "ωB97M-V": -345.2, "PW6B95-D3(BJ)": -327.6, "PBE0-D3(BJ)": -307.1, "r²SCAN-D4": -341.5}, {"member": "Ru(dmbd)(CO)2 + N2O → RuO(dmbd)(CO)2 + N2 (dmbd is 2,3-dimethylbutadiene, C6H10)", "note": "Its own record has doubts.", "ωB97M-V": -92.1, "PW6B95-D3(BJ)": -79.6, "PBE0-D3(BJ)": -67.4, "r²SCAN-D4": -96.3}, {"member": "Ru(tmm)(CO)2 + N2O → RuO(tmm)(CO)2 + N2 (tmm is trimethylenemethane, C4H6) (RuO(tmm)(CO)2 as a triplet)", "note": "Its own record has doubts.", "ωB97M-V": -90.9, "PW6B95-D3(BJ)": -71.5, "PBE0-D3(BJ)": -58.1, "r²SCAN-D4": -78.0}, {"member": "RuCl2(CO)2 + N2O → RuOCl2(CO)2 + N2", "note": "Its own record has doubts.", "ωB97M-V": -83.1, "PW6B95-D3(BJ)": -52.3, "PBE0-D3(BJ)": -26.4, "r²SCAN-D4": -36.2}, {"member": "RuCl4 + N2O → RuOCl4 + N2", "note": "Its own record has doubts.", "ωB97M-V": -118.3, "PW6B95-D3(BJ)": -107.5, "PBE0-D3(BJ)": -100.7, "r²SCAN-D4": -141.1}, {"member": "TaHCp2 + N2O → TaH(O)Cp2 + N2 (Cp is cyclopentadienyl, C5H5) (TaHCp2 as a triplet)", "note": "Its own record has doubts.", "ωB97M-V": -473.6, "PW6B95-D3(BJ)": -454.6, "PBE0-D3(BJ)": -420.2, "r²SCAN-D4": -433.6}, {"member": "W(CO)5 + N2O → WO(CO)5 + N2 (WO(CO)5 as a triplet)", "note": "Its own record has doubts.", "ωB97M-V": -188.2, "PW6B95-D3(BJ)": -153.5, "PBE0-D3(BJ)": -129.9, "r²SCAN-D4": -138.1}, {"member": "WCp2 + N2O → WOCp2 + N2 (Cp is cyclopentadienyl, C5H5) (WCp2 as a triplet)", "note": "Its own record has doubts.", "ωB97M-V": -426.1, "PW6B95-D3(BJ)": -408.7, "PBE0-D3(BJ)": -373.2, "r²SCAN-D4": -389.2}]}, {"quantity": "the enthalpy of the fastest path's highest saddle over the free reactants at 298 K, in kJ/mol", "methods_and_checks": ["Single points in def2-TZVPD in PySCF, on ωB97X-D3(BJ) structures (or in a few cases ωB97X-V's) that the learned potential OrbMol-v2 proposed, with harmonic thermal terms. Each is one reaction of free molecules in the gas, which was listed by rule, and the pair may react faster in another way. Against measurements on small molecules, ωB97M-V missed three of our five marks. Its reaction enthalpies are off by 7 kJ/mol on average (8%) in 27 cases with no transition metal, which passed, and by 20 (24%) in 14 with one, which missed. Its 16 rates of abstraction are off threefold on average, which passed. Its 12 other rates are off twentyfold, and their changes between like cases by 106%, which missed. The worst are its only two of transition metals: Ti(NMe2)4 with NH3 is ten million times too slow, for no known reason, and Fe(CO)4 with H2, which changes spin, 20,000 times too fast. Its 20 activation energies are off by 7 kJ/mol (42%), which missed. In that order CCSD(T), which lacks that Ti case, is off by 6%, 16%, elevenfold, eightfold and 21%. Four more cases have no calculated rate. Nearly all the rates are of silanes and germanes, and none is of Mo, W, Ru, Rh or Ir, nor of an exchange between centres, a silylation, an addition to an oxo or a transfer of O."], "members": [{"member": "Co(CH2CHCH2)(CO)2 + N2O → CoO(CH2CHCH2)(CO)2 + N2 (CoO(CH2CHCH2)(CO)2 as a triplet)", "note": "Its own record has doubts.", "ωB97M-V": 87.4, "PW6B95-D3(BJ)": 113.3, "PBE0-D3(BJ)": 122.0, "r²SCAN-D4": 114.5}, {"member": "Co(CO)2(NO) + N2O → CoO(CO)2(NO) + N2 (CoO(CO)2(NO) as a triplet)", "note": "Its own record has doubts.", "ωB97M-V": 102.8, "PW6B95-D3(BJ)": 114.8, "PBE0-D3(BJ)": 117.8, "r²SCAN-D4": 118.9}, {"member": "Co(CO)3 + N2O → CoO(CO)3 + N2 (CoO(CO)3 as a quartet)", "note": "Its own record has doubts.", "ωB97M-V": 68.6, "PW6B95-D3(BJ)": 84.0, "PBE0-D3(BJ)": 92.6, "r²SCAN-D4": 96.9}, {"member": "CoCl2 + N2O → CoOCl2 + N2 (CoCl2 as a quartet) (CoOCl2 as a quartet)", "note": "Its own record has doubts.", "ωB97M-V": 148.9, "PW6B95-D3(BJ)": 148.3, "PBE0-D3(BJ)": 150.0, "r²SCAN-D4": 82.6}, {"member": "CoCp(CO) + N2O → CoOCp(CO) + N2 (Cp is cyclopentadienyl, C5H5) (CoCp(CO) as a triplet) (CoOCp(CO) as a triplet)", "note": "Its own record has doubts.", "ωB97M-V": 81.4, "PW6B95-D3(BJ)": 87.0, "PBE0-D3(BJ)": 90.3, "r²SCAN-D4": 53.1}, {"member": "Cu(hfac) + N2O → CuO(hfac) + N2 (hfac is hexafluoroacetylacetonate, C5HO2F6) (CuO(hfac) as a triplet)", "note": "Its own record has doubts.", "ωB97M-V": 93.6, "PW6B95-D3(BJ)": 90.4, "PBE0-D3(BJ)": 85.1, "r²SCAN-D4": 32.2}, {"member": "CuCl + N2O → CuOCl + N2 (CuOCl as a triplet)", "note": "Its own record has doubts.", "ωB97M-V": 91.7, "PW6B95-D3(BJ)": 95.5, "PBE0-D3(BJ)": 95.5, "r²SCAN-D4": 39.3}, {"member": "CuI + N2O → CuOI + N2 (CuOI as a triplet)", "note": "Its own record has doubts.", "ωB97M-V": 111.8, "PW6B95-D3(BJ)": 116.0, "PBE0-D3(BJ)": 115.6, "r²SCAN-D4": 54.1}, {"member": "Ir(C2H4)(acac) + N2O → IrO(C2H4)(acac) + N2 (acac is acetylacetonate, C5H7O2) (IrO(C2H4)(acac) as a triplet)", "note": "Its own record has doubts.", "ωB97M-V": -2.0, "PW6B95-D3(BJ)": -10.0, "PBE0-D3(BJ)": -13.7, "r²SCAN-D4": -41.1}, {"member": "Ir(C2H4)Cp + N2O → IrO(C2H4)Cp + N2 (Cp is cyclopentadienyl, C5H5)", "note": "Its own record has doubts.", "ωB97M-V": 39.7, "PW6B95-D3(BJ)": 33.5, "PBE0-D3(BJ)": 29.2, "r²SCAN-D4": 7.0}, {"member": "Ir(CH2CHCH2)(CO)2 + N2O → IrO(CH2CHCH2)(CO)2 + N2", "note": "Its own record has doubts.", "ωB97M-V": 177.6, "PW6B95-D3(BJ)": 180.3, "PBE0-D3(BJ)": 191.0, "r²SCAN-D4": 162.7}, {"member": "Ir(CH2CHCH2)(CO)3 + N2O → IrO(CH2CHCH2)(CO)3 + N2", "note": "Its own record has doubts.", "ωB97M-V": 179.0, "PW6B95-D3(BJ)": 184.1, "PBE0-D3(BJ)": 197.2, "r²SCAN-D4": 174.9}, {"member": "Ir(EtCp)(CO) + N2O → IrO(EtCp)(CO) + N2 (EtCp is ethylcyclopentadienyl, C7H9) (Ir(EtCp)(CO) as a triplet)", "note": "Its own record has doubts.", "ωB97M-V": -25.1, "PW6B95-D3(BJ)": -22.0, "PBE0-D3(BJ)": -18.0, "r²SCAN-D4": -37.5}, {"member": "Ir(Me-amd)(CO) + N2O → IrO(Me-amd)(CO) + N2 (Me-amd is N,N'-dimethylacetamidinate, C4H9N2) (IrO(Me-amd)(CO) as a triplet)", "note": "Its own record has doubts.", "ωB97M-V": -2.8, "PW6B95-D3(BJ)": 1.5, "PBE0-D3(BJ)": -0.2, "r²SCAN-D4": -34.3}, {"member": "Ir(Me-amd)(CO)2 + N2O → IrO(Me-amd)(CO)2 + N2 (Me-amd is N,N'-dimethylacetamidinate, C4H9N2)", "note": "Its own record has doubts.", "ωB97M-V": 157.2, "PW6B95-D3(BJ)": 166.8, "PBE0-D3(BJ)": 167.9, "r²SCAN-D4": 132.8}, {"member": "Ir(acac) + N2O → IrO(acac) + N2 (acac is acetylacetonate, C5H7O2) (IrO(acac) as a triplet)", "note": "Its own record has doubts.", "ωB97M-V": -59.5, "PW6B95-D3(BJ)": -60.8, "PBE0-D3(BJ)": -67.0, "r²SCAN-D4": -92.3}, {"member": "Ir(acac)(CO) + N2O → IrO(acac)(CO) + N2 (acac is acetylacetonate, C5H7O2) (IrO(acac)(CO) as a triplet)", "note": "Its own record has doubts.", "ωB97M-V": 11.6, "PW6B95-D3(BJ)": 19.3, "PBE0-D3(BJ)": 19.3, "r²SCAN-D4": -10.7}, {"member": "Ir(acac)(CO)2 + N2O → IrO(acac)(CO)2 + N2 (acac is acetylacetonate, C5H7O2)", "note": "Its own record has doubts.", "ωB97M-V": 178.7, "PW6B95-D3(BJ)": 180.7, "PBE0-D3(BJ)": 188.0, "r²SCAN-D4": 157.1}, {"member": "Ir(acac)(cod) + N2O → IrO(acac)(cod) + N2 (acac is acetylacetonate, C5H7O2) (cod is 1,5-cyclooctadiene, C8H12) (IrO(acac)(cod) as a triplet)", "note": "Its own record has doubts.", "ωB97M-V": 147.4, "PW6B95-D3(BJ)": 166.2, "PBE0-D3(BJ)": 163.4, "r²SCAN-D4": 136.6}, {"member": "Ir(hfac)(CO) + N2O → IrO(hfac)(CO) + N2 (hfac is hexafluoroacetylacetonate, C5HO2F6) (IrO(hfac)(CO) as a triplet)", "note": "Its own record has doubts.", "ωB97M-V": -5.6, "PW6B95-D3(BJ)": -0.7, "PBE0-D3(BJ)": 2.5}, {"member": "Ir(hfac)(CO)2 + N2O → IrO(hfac)(CO)2 + N2 (hfac is hexafluoroacetylacetonate, C5HO2F6)", "note": "Its own record has doubts.", "ωB97M-V": 179.9, "PW6B95-D3(BJ)": 185.8, "PBE0-D3(BJ)": 194.4, "r²SCAN-D4": 165.2}, {"member": "IrCl(CO)2 + N2O → IrOCl(CO)2 + N2 (IrOCl(CO)2 as a triplet)", "note": "Its own record has doubts.", "ωB97M-V": 84.7, "PW6B95-D3(BJ)": 97.1, "PBE0-D3(BJ)": 107.6, "r²SCAN-D4": 80.9}, {"member": "IrCl(CO)3 + N2O → IrOCl(CO)3 + N2", "note": "Its own record has doubts.", "ωB97M-V": 192.2, "PW6B95-D3(BJ)": 199.9, "PBE0-D3(BJ)": 210.4, "r²SCAN-D4": 185.0}, {"member": "IrCl3 + N2O → IrOCl3 + N2 (IrCl3 as a triplet)", "note": "Its own record has doubts.", "ωB97M-V": 49.5, "PW6B95-D3(BJ)": 52.0, "PBE0-D3(BJ)": 52.8, "r²SCAN-D4": 13.0}, {"member": "Mo(CH2CHCHCH2)2 + N2O → MoO(CH2CHCHCH2)2 + N2 (Mo(CH2CHCHCH2)2 as a triplet)", "note": "Its own record has doubts.", "ωB97M-V": -48.8, "PW6B95-D3(BJ)": -39.9, "PBE0-D3(BJ)": -29.2, "r²SCAN-D4": -49.3}, {"member": "Mo(EtCp)2 + N2O → MoO(EtCp)2 + N2 (EtCp is ethylcyclopentadienyl, C7H9) (Mo(EtCp)2 as a triplet)", "note": "Its own record has doubts.", "ωB97M-V": -77.0, "PW6B95-D3(BJ)": -83.3, "PBE0-D3(BJ)": -60.3, "r²SCAN-D4": -110.9}, {"member": "MoCl4 + N2O → MoOCl4 + N2 (MoCl4 as a triplet)", "note": "Its own record has doubts.", "ωB97M-V": 142.0, "PW6B95-D3(BJ)": 129.9, "PBE0-D3(BJ)": 136.5, "r²SCAN-D4": 93.3}, {"member": "MoCp(CO)(NO) + N2O → MoOCp(CO)(NO) + N2 (Cp is cyclopentadienyl, C5H5)", "note": "Its own record has doubts.", "ωB97M-V": -4.3, "PW6B95-D3(BJ)": 2.8, "PBE0-D3(BJ)": 1.5, "r²SCAN-D4": -28.7}, {"member": "MoCp2 + N2O → MoOCp2 + N2 (Cp is cyclopentadienyl, C5H5) (MoCp2 as a triplet)", "note": "Its own record has doubts.", "ωB97M-V": -38.3, "PW6B95-D3(BJ)": -48.5, "PBE0-D3(BJ)": -29.6, "r²SCAN-D4": -78.5}, {"member": "NbCp(CO)3 + N2O → NbOCp(CO)3 + N2 (Cp is cyclopentadienyl, C5H5)", "note": "Its own record has doubts.", "ωB97M-V": -48.0, "PW6B95-D3(BJ)": -16.5, "PBE0-D3(BJ)": 0.5, "r²SCAN-D4": -19.1}, {"member": "NbHCp2 + N2O → NbH(O)Cp2 + N2 (Cp is cyclopentadienyl, C5H5) (NbHCp2 as a triplet)", "note": "Its own record has doubts.", "ωB97M-V": -53.9, "PW6B95-D3(BJ)": -56.6, "PBE0-D3(BJ)": -39.5, "r²SCAN-D4": -75.5}, {"member": "Pt(CH2CHCH2)2 + N2O → PtO(CH2CHCH2)2 + N2", "note": "Its own record has doubts.", "ωB97M-V": 196.8, "PW6B95-D3(BJ)": 199.1, "PBE0-D3(BJ)": 212.9, "r²SCAN-D4": 184.1}, {"member": "Pt(CH3)2 + N2O → PtO(CH3)2 + N2", "note": "Its own record has doubts.", "ωB97M-V": 106.0, "PW6B95-D3(BJ)": 107.6, "PBE0-D3(BJ)": 109.9, "r²SCAN-D4": 75.9}, {"member": "Pt(CH3)2(CO) + N2O → PtO(CH3)2(CO) + N2", "note": "Its own record has doubts.", "ωB97M-V": 136.2, "PW6B95-D3(BJ)": 145.3, "PBE0-D3(BJ)": 152.4, "r²SCAN-D4": 121.0}, {"member": "Pt(CH3)2(CO)2 + N2O → PtO(CH3)2(CO)2 + N2", "note": "Its own record has doubts.", "ωB97M-V": 214.1, "PW6B95-D3(BJ)": 225.2, "PBE0-D3(BJ)": 240.9, "r²SCAN-D4": 218.9}, {"member": "Pt(CH3)2(cod) + N2O → PtO(CH3)2(cod) + N2 (cod is 1,5-cyclooctadiene, C8H12)", "note": "Its own record has doubts.", "ωB97M-V": 196.3, "PW6B95-D3(BJ)": 198.8, "PBE0-D3(BJ)": 214.6, "r²SCAN-D4": 182.7}, {"member": "Pt(acac)2 + N2O → PtO(acac)2 + N2 (acac is acetylacetonate, C5H7O2)", "note": "Its own record has doubts.", "ωB97M-V": 191.5, "PBE0-D3(BJ)": 205.2, "r²SCAN-D4": 171.9}, {"member": "PtCl2(CO) + N2O → PtOCl2(CO) + N2 (PtOCl2(CO) as a triplet)", "note": "Its own record has doubts.", "ωB97M-V": 106.9, "PW6B95-D3(BJ)": 114.6, "PBE0-D3(BJ)": 122.6, "r²SCAN-D4": 90.7}, {"member": "Rh(C2H4)2(acac) + N2O → RhO(C2H4)2(acac) + N2 (acac is acetylacetonate, C5H7O2) (RhO(C2H4)2(acac) as a triplet)", "note": "Its own record has doubts.", "ωB97M-V": 173.1, "PW6B95-D3(BJ)": 187.2, "PBE0-D3(BJ)": 188.7, "r²SCAN-D4": 156.7}, {"member": "Rh(CH2CHCH2)(CO)2 + N2O → RhO(CH2CHCH2)(CO)2 + N2", "note": "Its own record has doubts.", "ωB97M-V": 183.0, "PW6B95-D3(BJ)": 186.6, "PBE0-D3(BJ)": 199.6, "r²SCAN-D4": 167.0}, {"member": "Rh(EtCp) + N2O → RhO(EtCp) + N2 (EtCp is ethylcyclopentadienyl, C7H9) (Rh(EtCp) as a triplet)", "note": "Its own record has doubts.", "ωB97M-V": -40.6, "PW6B95-D3(BJ)": -34.5, "PBE0-D3(BJ)": -33.4, "r²SCAN-D4": -80.4}, {"member": "Rh(Me-amd)(CO)2 + N2O → RhO(Me-amd)(CO)2 + N2 (Me-amd is N,N'-dimethylacetamidinate, C4H9N2)", "note": "Its own record has doubts.", "ωB97M-V": 175.0, "PW6B95-D3(BJ)": 180.4, "PBE0-D3(BJ)": 191.6, "r²SCAN-D4": 155.5}, {"member": "Rh(MeCp) + N2O → RhO(MeCp) + N2 (MeCp is methylcyclopentadienyl, C6H7) (Rh(MeCp) as a triplet)", "note": "Its own record has doubts.", "ωB97M-V": -38.6, "PW6B95-D3(BJ)": -32.6, "PBE0-D3(BJ)": -31.9, "r²SCAN-D4": -79.3}, {"member": "Rh(acac) + N2O → RhO(acac) + N2 (acac is acetylacetonate, C5H7O2) (Rh(acac) as a triplet) (RhO(acac) as a triplet)", "note": "Its own record has doubts.", "ωB97M-V": 13.6, "PW6B95-D3(BJ)": 4.6, "PBE0-D3(BJ)": 0.3, "r²SCAN-D4": -34.5}, {"member": "Rh(acac)(CO) + N2O → RhO(acac)(CO) + N2 (acac is acetylacetonate, C5H7O2) (RhO(acac)(CO) as a triplet)", "note": "Its own record has doubts.", "ωB97M-V": 53.9, "PW6B95-D3(BJ)": 51.4, "PBE0-D3(BJ)": 47.2, "r²SCAN-D4": 13.2}, {"member": "Rh(acac)(cod) + N2O → RhO(acac)(cod) + N2 (acac is acetylacetonate, C5H7O2) (cod is 1,5-cyclooctadiene, C8H12) (RhO(acac)(cod) as a triplet)", "note": "Its own record has doubts.", "ωB97M-V": 165.3, "PW6B95-D3(BJ)": 180.1, "PBE0-D3(BJ)": 182.3, "r²SCAN-D4": 150.9}, {"member": "Rh(hfac)(CO) + N2O → RhO(hfac)(CO) + N2 (hfac is hexafluoroacetylacetonate, C5HO2F6) (RhO(hfac)(CO) as a triplet)", "note": "Its own record has doubts.", "ωB97M-V": 54.3, "PW6B95-D3(BJ)": 61.3, "PBE0-D3(BJ)": 65.6, "r²SCAN-D4": 23.3}, {"member": "RhCl(CO) + N2O → RhOCl(CO) + N2 (RhCl(CO) as a triplet) (RhOCl(CO) as a triplet)", "note": "Its own record has doubts.", "ωB97M-V": 91.4, "PW6B95-D3(BJ)": 86.1, "PBE0-D3(BJ)": 85.4, "r²SCAN-D4": 51.1}, {"member": "RhCl(CO)2 + N2O → RhOCl(CO)2 + N2 (RhOCl(CO)2 as a triplet)", "note": "Its own record has doubts.", "ωB97M-V": 111.6, "PW6B95-D3(BJ)": 121.9, "PBE0-D3(BJ)": 131.8, "r²SCAN-D4": 97.5}, {"member": "RhCl(PF3) + N2O → RhOCl(PF3) + N2 (RhCl(PF3) as a triplet) (RhOCl(PF3) as a triplet)", "note": "Its own record has doubts.", "ωB97M-V": 75.9, "PW6B95-D3(BJ)": 69.8, "PBE0-D3(BJ)": 68.5, "r²SCAN-D4": 34.0}, {"member": "RhCl(PF3)2 + N2O → RhOCl(PF3)2 + N2 (RhOCl(PF3)2 as a triplet)", "note": "Its own record has doubts.", "ωB97M-V": 142.1, "PW6B95-D3(BJ)": 143.5, "PBE0-D3(BJ)": 149.5, "r²SCAN-D4": 124.1}, {"member": "RhCl3 + N2O → RhOCl3 + N2", "note": "Its own record has doubts.", "ωB97M-V": 104.0, "PW6B95-D3(BJ)": 105.3, "PBE0-D3(BJ)": 108.5, "r²SCAN-D4": 59.3}, {"member": "RhCp + N2O → RhOCp + N2 (Cp is cyclopentadienyl, C5H5) (RhCp as a triplet)", "note": "Its own record has doubts.", "ωB97M-V": -28.6, "PW6B95-D3(BJ)": -23.8, "PBE0-D3(BJ)": -23.0, "r²SCAN-D4": -71.4}, {"member": "RhH(CO)3 + N2O → RhH(O)(CO)3 + N2", "note": "Its own record has doubts.", "ωB97M-V": 192.6, "PW6B95-D3(BJ)": 200.1, "PBE0-D3(BJ)": 213.7, "r²SCAN-D4": 184.1}, {"member": "Ru(C2H5)Cp(CO) + N2O → RuO(C2H5)Cp(CO) + N2 (Cp is cyclopentadienyl, C5H5) (RuO(C2H5)Cp(CO) as a triplet)", "note": "Its own record has doubts.", "ωB97M-V": 127.4, "PW6B95-D3(BJ)": 124.4, "PBE0-D3(BJ)": 128.8, "r²SCAN-D4": 86.4}, {"member": "Ru(CH2CHCHCH2)(CO)2 + N2O → RuO(CH2CHCHCH2)(CO)2 + N2", "note": "Its own record has doubts.", "ωB97M-V": 117.1, "PW6B95-D3(BJ)": 124.5, "PBE0-D3(BJ)": 130.4, "r²SCAN-D4": 97.4}, {"member": "Ru(CH3)Cp(CO) + N2O → RuO(CH3)Cp(CO) + N2 (Cp is cyclopentadienyl, C5H5) (RuO(CH3)Cp(CO) as a triplet)", "note": "Its own record has doubts.", "ωB97M-V": 59.6, "PW6B95-D3(BJ)": 52.4, "PBE0-D3(BJ)": 46.9, "r²SCAN-D4": 17.6}, {"member": "Ru(CO)3 + N2O → RuO(CO)3 + N2", "note": "Its own record has doubts.", "ωB97M-V": -9.5, "PW6B95-D3(BJ)": 9.9, "PBE0-D3(BJ)": 16.1, "r²SCAN-D4": -7.9}, {"member": "Ru(PhEt) + N2O → RuO(PhEt) + N2 (PhEt is ethylbenzene, C8H10) (Ru(PhEt) as a triplet)", "note": "Its own record has doubts.", "ωB97M-V": -14.0, "PW6B95-D3(BJ)": -19.0, "PBE0-D3(BJ)": -25.1, "r²SCAN-D4": -45.8}, {"member": "Ru(acac)2(CO) + N2O → RuO(acac)2(CO) + N2 (acac is acetylacetonate, C5H7O2) (RuO(acac)2(CO) as a triplet)", "note": "Its own record has doubts.", "ωB97M-V": 83.1, "PW6B95-D3(BJ)": 85.7, "PBE0-D3(BJ)": 83.3, "r²SCAN-D4": 39.7}, {"member": "Ru(chd)(CO)2 + N2O → RuO(chd)(CO)2 + N2 (chd is 1,3-cyclohexadiene, C6H8)", "note": "Its own record has doubts.", "ωB97M-V": 116.8, "PW6B95-D3(BJ)": 123.8, "PBE0-D3(BJ)": 128.9, "r²SCAN-D4": 95.6}, {"member": "Ru(cymene) + N2O → RuO(cymene) + N2 (cymene is p-cymene, C10H14) (Ru(cymene) as a triplet)", "note": "Its own record has doubts.", "ωB97M-V": -16.4, "PW6B95-D3(BJ)": -21.7, "PBE0-D3(BJ)": -29.3, "r²SCAN-D4": -49.9}, {"member": "Ru(dmbd)(CO)2 + N2O → RuO(dmbd)(CO)2 + N2 (dmbd is 2,3-dimethylbutadiene, C6H10)", "note": "Its own record has doubts.", "ωB97M-V": 92.0, "PW6B95-D3(BJ)": 94.1, "PBE0-D3(BJ)": 90.6, "r²SCAN-D4": 66.7}, {"member": "Ru(tmm)(CO)2 + N2O → RuO(tmm)(CO)2 + N2 (tmm is trimethylenemethane, C4H6) (RuO(tmm)(CO)2 as a triplet)", "note": "Its own record has doubts.", "ωB97M-V": 115.9, "PW6B95-D3(BJ)": 128.5, "PBE0-D3(BJ)": 135.1, "r²SCAN-D4": 103.6}, {"member": "RuCl2(CO)2 + N2O → RuOCl2(CO)2 + N2", "note": "Its own record has doubts.", "ωB97M-V": 90.9, "PW6B95-D3(BJ)": 97.4, "PBE0-D3(BJ)": 106.6, "r²SCAN-D4": 72.8}, {"member": "RuCl4 + N2O → RuOCl4 + N2", "note": "Its own record has doubts.", "ωB97M-V": 174.8, "PW6B95-D3(BJ)": 160.4, "PBE0-D3(BJ)": 157.7, "r²SCAN-D4": 101.7}, {"member": "TaHCp2 + N2O → TaH(O)Cp2 + N2 (Cp is cyclopentadienyl, C5H5) (TaHCp2 as a triplet)", "note": "Its own record has doubts.", "ωB97M-V": -4.5, "PW6B95-D3(BJ)": -19.0, "PBE0-D3(BJ)": -7.2, "r²SCAN-D4": -15.1}, {"member": "WCp2 + N2O → WOCp2 + N2 (Cp is cyclopentadienyl, C5H5) (WCp2 as a triplet)", "note": "Its own record has doubts."}]}]}